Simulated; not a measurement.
{"property": "nucleation of a metal on a surface: a small cluster, flat against heaped", "metal": "Cu", "atoms": 5, "substrate": "α-cristobalite SiO₂(101) with 4.9 Cl per nm²", "series": ["Cu clusters on α-cristobalite SiO₂(101) with 4.9 Cl per nm², by the number of atoms", "Clusters of 5 atoms on α-cristobalite SiO₂(101) with 4.9 Cl per nm², by the metal", "Clusters of 5 Cu atoms, by the substrate"], "slab": "The slab was cut from the bulk crystal, with two sheets of tetrahedra. Its lowest layers are held at the bulk's places, and their cut bonds are capped with H. Its top was annealed with the learned potential PET-MAD-S 1.6, and r²SCAN+rVV10 then chose among several forms. Its cell has 104 atoms.", "method": "Plane-wave PAW DFT, with a dipole correction, a 2×2 k-mesh and 0.03 eV of Gaussian smearing, from which the energies are extrapolated to none. r²SCAN+rVV10 (cutoff 570 eV) chose the structures. PBEsol (510 eV) and rev-vdW-DF2 (510 eV) relaxed those again wherever they give a value, with no wider search. All are on r²SCAN+rVV10's lattice. In the DFT code each final energy had a search for lower electronic states with collinear spins, which doesn't try every magnetic order. There is no spin–orbit, zero-point or thermal term, and no vibrations were calculated. The free atom is in each method's lowest state, which needn't be the real atom's.", "search": "The learned potentials PET-MAD-S v1.6.0 and PET-OMat-S v1.0.0 (with D3) and a third one relaxed 490 random, grown and altered starts, and any that split or came within 4.3 Å of its periodic image was dropped. r²SCAN+rVV10 at 450 eV on a 1×1 k-mesh shifted off Γ began to relax 17 of their low structures, and went on with 8, of which 4 had the full settings. A potential also chose some of the relaxations' steps, but every structure here ends on DFT's own forces (at most 0.06 eV/Å, or 0.08 in the other relaxed methods).", "definitions": "A cluster is heaped if an atom sits on top of others, or stands over 1.2 Å above one and clearly further from the slab, so an upright one counts. Any other is called flat, and can be tilted, puckered or even three-dimensional. Either may be a saddle. One under which a bond of the slab has parted counts apart, as reacted. Reactions, alloying and defects weren't searched for. But for their difference, the energies are of the lower of flat and heaped, and a positive binding is a gain.", "known_errors": "This method missed our own marks against measurements. In r²SCAN+rVV10, dimers' binding on metals had a median error of 47% (0.09 eV; always guessing the measured median gives 34%), too strong in 6 of 14, with the right sign in 10 of 11 changes over 0.1 eV. Lone atoms' binding, nearly all on metals, had a median error of 26% (0.53 eV; always guessing the measured median gives 15%), too strong in 21 of 26, with the right sign in 48 of 62 changes over 0.1 eV. Whether the flat cluster of six is the lower gave the observed wetting in 50 of 59 pairs, and wrongly said 'wets' in 9 and 'does not wet' in 0, while guessing that metals alone are wetted gets 50. No nitride, silica or passivated face was among these. A search of twice the effort from another seed, on 25 random pairs of this sort, ended over 0.1 eV lower for 8 of 129 structures and as much higher for 1 (by at most 1.2 eV, or 11% of that one's binding against free atoms). It found 6 forms that the first hadn't, and missed 3. With a denser mesh (and a metal one layer thicker) or a wider sheet, the binding per atom of 12 clusters of four against free atoms moved by at most 0.09 eV (2%). Heaped less flat moved by at most 0.11 eV (10% of its mean size), but for one case whose new search missed the lowest heap, by 2.0 eV.", "doubts": ["Some of these results are doubtful; see the notes after them."], "note": "Its flat form's atoms differ in height by 0.8 Å, so that form isn't a level layer.", "energies_eV": {"heaped less flat, for the whole cluster (positive if flat is lower)": {"r²SCAN+rVV10": -0.41, "PBEsol": -0.48, "rev-vdW-DF2": -0.13}, "binding per atom, against lone adatoms": {"r²SCAN+rVV10": 1.85, "PBEsol": 1.99, "rev-vdW-DF2": 1.65}, "binding of the last atom, against a lone adatom": {"r²SCAN+rVV10": 2.26, "PBEsol": 2.41, "rev-vdW-DF2": 1.92}, "energy per atom over the bulk metal": {"r²SCAN+rVV10": 1.99, "PBEsol": 1.92, "rev-vdW-DF2": 1.76}, "binding per atom, against free atoms": {"r²SCAN+rVV10": 2.15, "PBEsol": 2.16, "rev-vdW-DF2": 1.84}, "binding against two clusters, of 3 and 2 atoms": {"r²SCAN+rVV10": 2.14, "rev-vdW-DF2": 1.83}}, "agreement_on_the_sign": {"heaped less flat, for the whole cluster (positive if flat is lower)": "all 3 methods agree", "binding per atom, against lone adatoms": "all 3 methods agree"}, "structures_in_r²SCAN+rVV10": {"surface_cell_ang": [[12.86, 0.0], [-2.05, 12.69]], "flat": {"shape": "planar", "raised_atoms": 0, "distances_between_neighbours_ang": [2.3, 2.3, 2.31, 2.31, 2.34, 2.34, 2.43], "each_atom's_nearest_in_the_slab_ang": ["Cl 3.65", "Cl 2.39", "Cl 2.78", "Cl 2.41", "Cl 3.63"], "heights_over_the_clean_slab's_highest_atom_but_H_ang": [1.54, 0.83, 1.37, 0.79, 1.62], "largest_move_of_a_slab_atom_but_H_ang": 0.24, "bader_charge_e": 0.04, "atoms'_Hirshfeld_moments_muB": [0.2, 0.1, 0.2, 0.1, 0.2], "moment_of_the_cell_muB": 1.0, "highest_filled_and_lowest_empty_level_on_the_mesh_from_the_vacuum_eV": [-3.97, -3.37], "binding_within_the_cluster_lifted_off_and_frozen_eV": 9.28, "binding_of_that_frozen_cluster_to_the_slab_eV": 1.05, "distance_to_its_periodic_image_ang": 9.0, "atoms_from_its_middle_ang": ["Cu 2.26 -0.88 0.31", "Cu 0.17 -1.67 -0.40", "Cu 0.47 0.56 0.14", "Cu -1.67 -0.08 -0.44", "Cu -1.24 2.07 0.39"], "nearest_slab_atoms_ang": ["Cl -0.12 -3.90 -1.21", "Cl -3.87 -0.67 -1.20", "Cl 1.68 2.17 -1.77", "O -2.30 0.89 -3.12", "O 1.45 -2.31 -3.12", "Si 0.12 -3.20 -3.12", "Si -3.61 -0.02 -3.12"]}, "heaped": {"shape": "three-dimensional", "raised_atoms": 2, "distances_between_neighbours_ang": [2.28, 2.35, 2.36, 2.37, 2.37, 2.38, 2.39, 2.4, 2.4], "each_atom's_nearest_in_the_slab_ang": ["Cl 2.26", "Cl 4.35", "Cl 2.27", "Cl 4.01", "Cl 2.46"], "heights_over_the_clean_slab's_highest_atom_but_H_ang": [0.53, 2.61, 0.83, 2.01, 0.73], "largest_move_of_a_slab_atom_but_H_ang": 0.17, "bader_charge_e": 0.02, "atoms'_Hirshfeld_moments_muB": [0.1, 0.4, 0.1, 0.1, 0.1], "moment_of_the_cell_muB": 1.0, "highest_filled_and_lowest_empty_level_on_the_mesh_from_the_vacuum_eV": [-3.91, -3.2], "binding_within_the_cluster_lifted_off_and_frozen_eV": 9.2, "binding_of_that_frozen_cluster_to_the_slab_eV": 1.54, "distance_to_its_periodic_image_ang": 9.3, "atoms_from_its_middle_ang": ["Cu 0.45 0.97 -0.81", "Cu -0.39 0.27 1.27", "Cu -0.03 -1.23 -0.51", "Cu 1.82 -0.34 0.66", "Cu -1.85 0.33 -0.61"], "nearest_slab_atoms_ang": ["Cl 1.27 2.82 -1.84", "Cl -0.43 -3.31 -1.33", "Cl -4.20 0.05 -1.29", "O -2.64 1.59 -3.23", "Si -0.21 -2.55 -3.23", "O 1.15 -1.71 -3.26", "Si 1.29 2.03 -3.74", "Si -3.94 0.66 -3.23"]}}, "lone_adatom": {"binding_against_the_free_atom_eV": {"r²SCAN+rVV10": 0.3, "PBEsol": 0.16, "rev-vdW-DF2": 0.19}, "in_r²SCAN+rVV10": {"each_atom's_nearest_in_the_slab_ang": ["O 3.03, O 3.14, Cl 3.32, Cl 3.34, O 3.35, Cl 3.40"], "heights_over_the_clean_slab's_highest_atom_but_H_ang": [0.16], "largest_move_of_a_slab_atom_but_H_ang": 0.03, "bader_charge_e": 0.07, "atoms'_Hirshfeld_moments_muB": [0.8], "moment_of_the_cell_muB": 1.0, "highest_filled_and_lowest_empty_level_on_the_mesh_from_the_vacuum_eV": [-4.65, -3.28]}}, "free_atom's_unpaired_electrons": {"r²SCAN+rVV10": 1.0, "PBEsol": 1.0, "rev-vdW-DF2": 1.0, "HSE06+D3(BJ)": 1.0}, "bulk_metal_cohesive_energy_eV": {"r²SCAN+rVV10": 4.14, "PBEsol": 4.08, "rev-vdW-DF2": 3.6}, "clean_slab_in_r²SCAN+rVV10": {"band_edges_from_the_vacuum_on_a_2x2_mesh_through_Gamma_eV": [-8.56, -1.8]}, "other_runs": "Those of the lone adatom, the clean slab and the other references are in this pair's record of two atoms, and each smaller cluster's in its own.", "notes_on_the_results": {"doubts": ["With 4 Cu a reacted structure lies lower in r²SCAN+rVV10, so the intact ones that the energies use are only metastable.", "The program questioned the state or energy of the flat cluster in PBEsol (unconfirmed_state) and the flat cluster in rev-vdW-DF2 (unconfirmed_state)."]}, "run_times": ["relaxations with a learned potential, and not DFT, 5 runs (109 atoms): 1 to 26 s each on one shared H100.", "search for a cluster's structures on the learned potential PET-MAD-S v1.6.0 (109 atoms): 565 s on 8 vCPUs (AMD EPYC).", "search for a cluster's structures on the learned potential PET-OMat-S v1.0.0 (109 atoms): 561 s on 8 vCPUs (AMD EPYC).", "r²SCAN+rVV10 points of a first look at a cluster, in the DFT code, 8 runs (109 atoms): 108 to 225 s each on 8 vCPUs (AMD EPYC, AMD EPYC 9755, Intel Xeon).", "r²SCAN+rVV10 points of a first look at a cluster (first steps chosen on PET-MAD-S v1.6.0, corrected to them), in the DFT code, 4 runs (109 atoms): 196 to 297 s each on 8 vCPUs (AMD EPYC 9755, Intel Xeon).", "r²SCAN+rVV10 points of a first look at a cluster (first steps chosen on PET-OMat-S v1.0.0, corrected to them), in the DFT code, 5 runs (109 atoms): 208 to 431 s each on 8 vCPUs (AMD EPYC 9755, Intel Xeon).", "r²SCAN+rVV10 points that relax a cluster, in the DFT code, 5 runs (109 atoms): 199 to 539 s each on 8 vCPUs (AMD EPYC 9755, Intel Xeon).", "r²SCAN+rVV10 points that relax a cluster (first steps chosen on PET-MAD-S v1.6.0, corrected to them), in the DFT code, 2 runs (109 atoms): 83 to 213 s each on 8 vCPUs (AMD EPYC, Intel Xeon).", "r²SCAN+rVV10 points that relax a cluster (first steps chosen on PET-OMat-S v1.0.0, corrected to them), in the DFT code (109 atoms): 265 s on 8 vCPUs (AMD EPYC 9755).", "r²SCAN+rVV10 points that relax a cluster, with the search for lower states, in the DFT code, 3 runs (109 atoms): 649 to 992 s each on 16 vCPUs (AMD EPYC, Intel Xeon, Intel Xeon 6975P-C).", "r²SCAN+rVV10 points that relax a cluster, with the search for lower states (first steps chosen on PET-MAD-S v1.6.0, corrected to them), in the DFT code (109 atoms): 551 s on 16 vCPUs (Intel Xeon).", "PBEsol points that relax a cluster, with the search for lower states, in the DFT code (109 atoms): 457 s on 16 vCPUs (Intel Xeon).", "rev-vdW-DF2 points that relax a cluster, with the search for lower states, in the DFT code (109 atoms): 892 s on 16 vCPUs (AMD EPYC 9755).", "r²SCAN+rVV10 single points of a cluster lifted off its slab, with the search for lower states, in the DFT code, 2 runs (5 atoms): 160 to 349 s each on 8 vCPUs (Intel Xeon).", "PBEsol points that relax a cluster, with the search for lower states (first steps chosen on PET-MAD-S v1.6.0, corrected to them), in the DFT code (109 atoms): 249 s on 16 vCPUs (Intel Xeon 6975P-C).", "rev-vdW-DF2 points that relax a cluster, with the search for lower states (first steps chosen on PET-MAD-S v1.6.0, corrected to them), in the DFT code (109 atoms): 753 s on 16 vCPUs (Intel Xeon)."]}